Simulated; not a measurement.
{"film": "amorphous In–Hf oxide (In:Hf = 5:1)", "defect": "an oxygen vacancy", "series": "Oxygen vacancies in amorphous In–Hf oxide (In:Hf = 5:1), from site to site", "method": "Plane-wave PAW DFT in our DFT code, at the one k-point (¼, ¼, ¼) and at the film's own fixed lattice. r²SCAN found the structures, with the middle of a smooth cutoff at 330 eV in the searches and then at 540 eV. HSE06, DD-PBE0 and HISS are single points at those structures, at 510 eV. DD-PBE0 has 1/ε∞ = 0.243 of exact exchange, by the film's calculated ε∞, and HISS is a double range-separated hybrid. An even number of electrons was relaxed without spin, and then tested for a lower magnetic state in r²SCAN, but in the hybrids only at saddles with a narrow gap. \"HSE06, relaxed\" is no single point, but has each structure converged again in HSE06. At each charge DFT relaxed starting structures about the site, and for a full shell that stayed there a learned potential proposed more. The lowest form at the site was taken, which needn't be the lowest in the cell. Where hops were searched, it then settled, step by step, into any lower minimum that it reaches with its electrons kept, either over less than 0.2 eV or, if that minimum is no hop away, by a way no higher than its lowest hop. Values are for the settled form unless they say otherwise. A vacancy lies at that O site of the perfect film which is left over when all O are matched to those by the least movement, so it can move while trapped electrons stay on some of the same metals. An ionised one often settles at another site, and its main level then includes that move. Annealing, which wasn't done, would let an ionised one find lower sites and the glass close up further about it, and so raise its levels. Where no other start held two electrons, some moved metals or an O by 1 to 3 Å to make room for them, and how fast such a form arises is unknown. A hop moves an O or H by over 1.5 Å to another site, or changes what an H is bonded to. It keeps any trapped electrons at every minimum and saddle on its way, and in r²SCAN has a barrier back of at least 0.15 eV. Its barrier is r²SCAN's highest saddle over the start, with no zero-point energy or correction for images. Where it has several, those within 0.1 eV of that one were tested too, and some lower ones, as where its prefactor is large. Its rate adds the waiting time over any of them that lengthens the wait by a quarter or more in some method. An untested one may still be the slowest. A rate is along that one way, and counts no time in any minimum but the start. A hop's end may fall further. A single hop may be undone, so these aren't the activation energies of diffusion. Climbing-image nudged elastic bands (NEBs) ran towards the likeliest neighbouring minima. A saddle was sought at each hump, and any that converged was relaxed down both sides, until saddles, or NEBs with no hump, joined the two ends, or a few rounds had run. The lowest hops found are given, with each sort of end in turn. Rates are from harmonic transition-state theory with quantum modes and no thermal expansion, times Skodje and Truhlar's tunnelling factor for a parabolic barrier. A prefactor is one saddle's rate divided by exp(−barrier/kT), so it includes the zero-point energy, which the barrier leaves out. Every method's rate has r²SCAN's prefactor, in which any other mode within 15 cm⁻¹ of zero counts as 15. The modes are the whole cell's, at the lower cutoff. Structures and charges are r²SCAN's. A metal counts as bonded to O and to H within 2.65 and 2.45 Å for In and 2.75 and 2.45 Å for Hf. A bond to O is broken or made if it passes that by 0.15 Å on both sides. Coordinates are in Å from the O, the vacant site, the H or the middle of two H.", "film's_making": "The film is modelled by 6 cubic and periodic cells of 155 atoms, with no surface and no hydrogen of their own. They're fully oxidised (In at +3, Hf at +4), so no cation dopes them, and they have no carriers. A learned potential cooled each from a melt, at 30 K/ps from 1,900 to 700 K, at no pressure. Its cations began mixed at random, and cells so small can't show whether they would separate. 5 more of this film's cells were dropped for beginning to crystallise. r²SCAN relaxed the cells to zero pressure, though a cube keeps a shear stress, mostly of 1 to 2 GPa, and aged them: it put a vacancy (neutral, and +2) or a proton at each O, or a hydride beside each metal atom, relaxed, undid that and relaxed again, and kept forms that were over 0.04 eV lower with no O–O or metal–metal bond. A wider search can still find lower ones. A sputtered or ALD film isn't made so, and its structure may differ.", "known_errors": "A random sample of defects was repeated, across some tens of amorphous oxides of In or Sn with various other cations. At the same structures, 55 r²SCAN barriers differed in VASP by 0.04 eV (root mean square; 5% of their mean). Against the RPA at the same structures, 227 barriers differed by 14% of their mean in r²SCAN, 8% in HSE06, 7% in DD-PBE0 and 18% in HISS (root mean squares). On average r²SCAN's were 7% lower, and HISS's 7% higher. The following tests are of the same methods in amorphous In–Ga–Zn oxides, and not in this film. At 34 sites r²SCAN's search was repeated with twice the effort and another seed. Of their 50 lowest barriers, 37 stayed within 0.05 eV. The rest moved by a median of 24%, and three several-fold, mostly as the defect began in another form. At the full cutoff and with opposite finite differences, 12 hops' r²SCAN prefactors moved by 0.08 of a decade (root mean square; 20%), but the harmonic approximation itself wasn't tested. Converged again in cells eight times as large, in r²SCAN at the lower cutoff, 61 barriers moved by 0.10 eV (root mean square; 12% of their mean), and most where the defect rearranges the film widely. Nine more had saddles whose filled level lay over r²SCAN's conduction edge or within 0.3 eV of it, and at least four of those ionised. Even with their electrons kept at the defect, the nine fell by 25% on average (17% in HSE06 at those structures), and two by over 75%. ", "lab_check": "Nothing that this method gives for defects in this film has been checked against measurements. Against six measured amorphous oxides with Sn or Mg, HSE06's gaps were on average 31% too narrow, and HISS's and DD-PBE0's 12 and 15% off (root mean squares). What follows is of the same method in oxides of In, Ga and Zn alone. We found no measured barrier or rate that is known to be this defect's, so these values are unchecked. Models of films' anneals and transistors' drift that were built on like calculations have missed their tests against measurements.", "cell": {"atoms": "In50 Hf10 O95", "side_Å": 12.62, "film's_density_g/cm³": 7.47}, "site": "cell 3, site 151 (In4), an O that was chosen at random, apart from its cell's others", "charges": [{"charge": "+2", "start": {"vacant_O_site_in_the_perfect_film,_which_isn't_the_chosen_one": {"its_metals_(and_how_many_O_each_has)": "Hf at 2.11 Å (6 O), Hf at 2.15 Å (6 O), In at 2.28 Å (6 O)", "Bader_charge_e": -1.38, "electron's_potential_energy_over_the_mean_at_O_eV": 0.13}}, "search": "20 relaxations at neighbouring places, 30 NEBs and 27 saddles", "hops": [{"hop": "the vacancy moves", "saddles_on_the_way": 1, "film's_change": {"furthest_move": "O by 2.15 Å", "move_over_0.5_Å": "7 O and 1 Hf", "bonds_broken": "2 In–O and 2 Hf–O", "bonds_made": "6 In–O and 2 Hf–O"}, "saddle": {"its_unstable_mode_moves_most": "O", "moving_O's_metals": "Hf at 1.99 Å (6 O), Hf at 2.05 Å (6 O)", "atoms_within_3.5_Å_of_the_moving_O_xyz": "O 0.00 0.00 0.00; Hf 1.98 -0.06 0.21; Hf -1.90 0.33 0.70; O -1.93 1.04 -1.45; O -1.71 -1.89 0.76; O 1.85 -2.04 0.13; O -1.22 2.29 0.93; In -0.06 -2.76 -0.27; In -1.13 -0.45 -2.65; O 2.07 2.04 0.35; O 1.91 -0.04 2.26; O 0.12 -2.07 -2.41; O 2.78 0.15 -1.74; In -1.01 2.90 -1.39; In 0.73 2.92 1.70", "imaginary_wavenumber_cm⁻¹": 75}, "end": {"metals_about_the_emptied_site": "Hf3"}, "end_over_the_start_eV": {"r²SCAN": 0.35, "HSE06": 0.31, "DD-PBE0": 0.32, "HISS": 0.31, "HSE06, relaxed": 0.32}, "barrier_eV": {"r²SCAN": 0.91, "HSE06": 0.93, "DD-PBE0": 0.93, "HISS": 1.0, "HSE06, relaxed": 0.92}, "barrier's_range_across_methods": {"eV": 0.08, "percent_of_their_mean": 9}, "zero-point_change_eV": -0.02, "rates": {"100 °C": {"prefactor_THz": 37.0, "log10_of_the_rate_per_second": {"r²SCAN": 1.2, "HSE06": 1.0, "DD-PBE0": 1.0, "HISS": 0.1, "HSE06, relaxed": 1.1}, "range_in_decades": 1.1}, "250 °C": {"prefactor_THz": 35.0, "log10_of_the_rate_per_second": {"r²SCAN": 4.7, "HSE06": 4.6, "DD-PBE0": 4.6, "HISS": 4.0, "HSE06, relaxed": 4.6}, "range_in_decades": 0.8}, "400 °C": {"prefactor_THz": 34.0, "log10_of_the_rate_per_second": {"r²SCAN": 6.7, "HSE06": 6.6, "DD-PBE0": 6.5, "HISS": 6.1, "HSE06, relaxed": 6.6}, "range_in_decades": 0.6}}}, {"hop": "the vacancy moves", "saddles_on_the_way": 2, "at_the_highest": "a rearrangement on the way", "film's_change": {"furthest_move": "O by 2.32 Å", "move_over_0.5_Å": "5 O", "bonds_broken": "5 In–O and 2 Hf–O", "bonds_made": "4 In–O"}, "saddle": {"its_unstable_mode_moves_most": "O", "moving_O's_metals": "Hf at 2.05 Å (5 O), In at 2.14 Å (5 O)", "atoms_within_3.5_Å_of_the_moving_O_xyz": "O 0.00 0.00 0.00; Hf -1.28 -1.04 1.22; In -0.33 1.69 -1.27; O 0.14 -0.81 2.49; In 1.21 1.22 2.06; O -1.54 0.27 -2.20; O -2.83 0.35 0.62; In -0.52 -1.53 -2.44; O 2.71 0.91 0.67; O 1.63 2.01 -1.98; Hf 3.06 -1.05 0.43; O -0.99 -3.01 0.88; O -0.15 2.74 1.89", "imaginary_wavenumber_cm⁻¹": 114}, "end": {"metals_about_the_emptied_site": "In3Hf"}, "end_over_the_start_eV": {"r²SCAN": 0.81, "HSE06": 0.64, "DD-PBE0": 0.65, "HISS": 0.49, "HSE06, relaxed": 0.63}, "barrier_eV": {"r²SCAN": 1.13, "HSE06": 1.02, "DD-PBE0": 1.04, "HISS": 0.98, "HSE06, relaxed": 1.02}, "barrier's_range_across_methods": {"eV": 0.15, "percent_of_their_mean": 14}, "zero-point_change_eV": 0.05, "other_saddles_that_slow_it": [{"over_r²SCAN's_highest_eV": {"r²SCAN": -0.11, "HSE06": -0.14, "DD-PBE0": -0.14, "HISS": -0.18}, "imaginary_wavenumber_cm⁻¹": 48, "zero-point_change_eV": 0.07, "prefactor_THz": {"100 °C": 0.86, "250 °C": 1.2, "400 °C": 1.5}}], "rates": {"100 °C": {"prefactor_THz": 2.5, "log10_of_the_rate_per_second": {"r²SCAN": -2.9, "HSE06": -1.5, "DD-PBE0": -1.7, "HISS": -0.9, "HSE06, relaxed": -1.3}, "range_in_decades": 2.0}, "250 °C": {"prefactor_THz": 3.3, "log10_of_the_rate_per_second": {"r²SCAN": 1.5, "HSE06": 2.6, "DD-PBE0": 2.5, "HISS": 3.0, "HSE06, relaxed": 2.7}, "range_in_decades": 1.5}, "400 °C": {"prefactor_THz": 3.7, "log10_of_the_rate_per_second": {"r²SCAN": 4.0, "HSE06": 4.8, "DD-PBE0": 4.7, "HISS": 5.2, "HSE06, relaxed": 4.9}, "range_in_decades": 1.2}}, "notes": ["Its rates count the other saddle given too, while the barrier and the prefactor beside them are those of r²SCAN's highest alone. A height over it is from single points at both saddles, as the search left them, with spin tested only at a narrow gap. Relaxed HSE06 takes HSE06's."]}, {"hop": "the vacancy moves", "saddles_on_the_way": 1, "at_the_highest": "a rearrangement on the way", "film's_change": {"furthest_move": "O by 1.75 Å", "move_over_0.5_Å": "5 O and 2 Hf", "bonds_broken": "3 In–O and 2 Hf–O", "bonds_made": "3 In–O and 2 Hf–O"}, "saddle": {"its_unstable_mode_moves_most": "O", "moving_O's_metals": "In at 2.12 Å (5 O), In at 2.21 Å (6 O), In at 2.27 Å (6 O), Hf at 2.69 Å (7 O)", "atoms_within_3.5_Å_of_the_moving_O_xyz": "O 0.00 0.00 0.00; In 0.63 0.76 1.88; In -1.06 -0.30 -1.92; In 0.55 -2.18 0.29; Hf 2.26 0.70 -1.28; O 0.89 0.05 -2.66; O 2.27 -1.41 -0.99; O 2.42 1.21 0.88; O 1.12 -1.46 2.27; O -0.29 -2.37 -1.70; In -2.46 -1.07 1.29; O -2.71 -1.21 -0.80; O -0.75 2.31 2.11; O -1.40 -2.93 0.98", "imaginary_wavenumber_cm⁻¹": 105}, "end": {"metals_about_the_emptied_site": "In3Hf"}, "end_over_the_start_eV": {"r²SCAN": 0.91, "HSE06": 0.96, "DD-PBE0": 0.96, "HISS": 1.08, "HSE06, relaxed": 0.96}, "barrier_eV": {"r²SCAN": 1.14, "HSE06": 1.19, "DD-PBE0": 1.19, "HISS": 1.33, "HSE06, relaxed": 1.2}, "barrier's_range_across_methods": {"eV": 0.19, "percent_of_their_mean": 16}, "zero-point_change_eV": -0.05, "rates": {"100 °C": {"prefactor_THz": 150.0, "log10_of_the_rate_per_second": {"r²SCAN": -1.2, "HSE06": -2.0, "DD-PBE0": -1.9, "HISS": -3.8, "HSE06, relaxed": -2.0}, "range_in_decades": 2.6}, "250 °C": {"prefactor_THz": 130.0, "log10_of_the_rate_per_second": {"r²SCAN": 3.1, "HSE06": 2.6, "DD-PBE0": 2.6, "HISS": 1.3, "HSE06, relaxed": 2.6}, "range_in_decades": 1.9}, "400 °C": {"prefactor_THz": 120.0, "log10_of_the_rate_per_second": {"r²SCAN": 5.6, "HSE06": 5.1, "DD-PBE0": 5.2, "HISS": 4.1, "HSE06, relaxed": 5.1}, "range_in_decades": 1.4}}}]}, {"charge": "0", "start": {"vacant_O_site_in_the_perfect_film": {"its_metals_(and_how_many_O_each_has)": "In at 2.07 Å (5 O), In at 2.10 Å (6 O), In at 2.14 Å (6 O), In at 2.31 Å (6 O)", "Bader_charge_e": -1.3, "electron's_potential_energy_over_the_mean_at_O_eV": -0.28}, "trapped_electrons": {"of_the_highest_filled_level": "In with 4 O has 20% (and gains 0.65 e), In with 5 O has 14% (and gains 0.46 e)", "closest_of_those_metals": "In–In at 2.87 Å, against 3.54 in the perfect film"}}, "search": "13 relaxations at neighbouring places, 15 NEBs and 13 saddles", "ionising": "It can give electrons to the conduction band. In r²SCAN the lowest such way found has its top 0.43 eV over the start. That is only an upper bound, and has no rate, since the band lies well over its true edge at this k-point. That way is lower than any hop that was found at this charge, so in r²SCAN it would probably ionise first.", "hops": [{"hop": "the vacancy moves", "saddles_on_the_way": 1, "film's_change": {"furthest_move": "O by 2.55 Å", "move_over_0.5_Å": "1 O", "bonds_broken": "2 In–O", "bonds_made": "3 In–O"}, "saddle": {"its_unstable_mode_moves_most": "O", "moving_O's_metals": "In at 2.11 Å (5 O), In at 2.13 Å (5 O), In at 2.49 Å (6 O), In at 2.50 Å (5 O)", "atoms_within_3.5_Å_of_the_moving_O_xyz": "O 0.00 0.00 0.00; In -1.03 -1.13 1.46; In 0.59 0.48 -1.99; In 2.00 -1.48 0.17; In 1.83 1.30 1.09; O 0.14 -2.66 0.62; O 1.16 -1.65 -1.87; O 1.83 1.95 -1.02; O -2.24 1.83 0.36; In -0.65 -2.70 -1.40; O -0.47 -0.01 3.11; O -1.02 1.51 -2.74; In -2.72 1.12 -1.57; O 0.65 2.89 1.76", "imaginary_wavenumber_cm⁻¹": 214}, "end": {"trapped_electrons": {"of_the_highest_filled_level": "In with 5 O has 16% (and gains 0.54 e), In with 5 O has 9% (and gains 0.29 e), In with 5 O has 6% (and gains 0.18 e)", "closest_of_those_metals": "In–In at 3.04 Å, against 3.21 in the perfect film"}, "metals_about_the_emptied_site": "In4"}, "end_over_the_start_eV": {"r²SCAN": 0.59, "HSE06": 0.66, "DD-PBE0": 0.67, "HISS": 0.83, "HSE06, relaxed": 0.66}, "barrier_eV": {"r²SCAN": 1.99, "HSE06": 2.07, "DD-PBE0": 2.1, "HISS": 2.36, "HSE06, relaxed": 2.1}, "barrier's_range_across_methods": {"eV": 0.38, "percent_of_their_mean": 18}, "zero-point_change_eV": -0.02, "rates": {"100 °C": {"prefactor_THz": 6.8, "log10_of_the_rate_per_second": {"HSE06": -15.2, "DD-PBE0": -15.6, "HISS": -19.1, "HSE06, relaxed": -15.5}, "range_in_decades": 3.9}, "250 °C": {"prefactor_THz": 6.5, "log10_of_the_rate_per_second": {"HSE06": -7.2, "DD-PBE0": -7.4, "HISS": -10.0, "HSE06, relaxed": -7.4}, "range_in_decades": 2.8}, "400 °C": {"prefactor_THz": 6.4, "log10_of_the_rate_per_second": {"HSE06": -2.7, "DD-PBE0": -2.9, "HISS": -4.9, "HSE06, relaxed": -2.9}, "range_in_decades": 2.2}}, "notes": ["At the saddle, in r²SCAN, the highest filled level lies over the conduction edge or within 0.3 eV of it, so in a larger cell the band may take its electrons.", "At the end, in r²SCAN, the highest filled level lies over the conduction edge or within 0.3 eV of it, so in a larger cell the band may take its electrons."]}], "notes": ["The search went on past any minimum in which its electrons stayed on the same two metals, or in the same lone pair of a Sn, Sb or Ge, and counted that as its own site."]}], "note_on_the_runs": "A run of rough relaxations has up to four, with the time of all and the steps of the longest.", "run_times": ["rough r²SCAN relaxations of a search, in our DFT code, 11 runs (154 atoms): 74 to 1,411 s each on 4 vCPUs (AMD EPYC, Intel Xeon).", "rough r²SCAN bands, with their saddles and descents, in our DFT code, 45 runs (154 atoms): 160 to 2,822 s each on 4 vCPUs (AMD EPYC, Intel Xeon).", "r²SCAN saddle search and single point, in our DFT code, 6 runs (154 atoms): 275 to 610 s each on 8 vCPUs (AMD EPYC, AMD EPYC 9755).", "single points in HSE06, DD-PBE0, HISS, with the search for lower states, in our DFT code, 8 runs (154 atoms): 42 to 122 s each on one H100.", "HSE06 saddle search and single point, in our DFT code, 4 runs (154 atoms): 30 to 38 s each on one H100.", "r²SCAN relaxation and single point, in our DFT code, 4 runs (154 atoms): 247 to 418 s each on 8 vCPUs (AMD EPYC).", "HSE06 relaxation and single point, in our DFT code, 4 runs (154 atoms): 23 to 30 s each on one H100.", "the whole cell's rough r²SCAN force constants, by finite differences, in our DFT code, 7 runs (154 atoms): 144 to 170 s each on one H100.", "single points in r²SCAN, HSE06, DD-PBE0, HISS, with the search for lower states, in our DFT code, 2 runs (154 atoms): 44 to 69 s each on one H100."]}